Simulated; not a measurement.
{"formula": "MgP2", "space_group": "P4_32_12", "property": "infrared spectrum", "method": {"name": "r²SCAN, from the harmonic vibrations at Γ and the Born charges", "program": "dft", "known_error": "In our tests of r²SCAN on 200 measured infrared and Raman lines of 41 crystals, half of the frequencies were within 1.6% and nine in ten within 7%, soft ones worst, but no intensity was compared with a measurement."}, "notes": ["By symmetry, the optical modes are 9A1 + 9B1 + 9B2, seen in Raman spectra alone; 8A2, seen in infrared spectra alone; and 17E, seen in both Raman and infrared spectra.", "Only a few kinds of bond are examined in naming a mode's motion, so it may also stretch others.", "The lines are at their harmonic, transverse frequencies. Stability away from Γ wasn't calculated. Intensities are areas, averaged over directions and for a mole of the formula as it's written. A relative one has the largest as 100, and is null where symmetry forbids the line. Brackets give the direction of the field that is absorbed. Only the main shares of the kinetic energy are given.", "The remaining notes are on the crystal's structure and ground state.", "The gap in r²SCAN is typically 20 to 30% too narrow, by our tests."], "values": {"infrared_active_lines": 25, "strongest_line_cm-1": 286, "its_intensity_km_per_mol": 153, "total_intensity_km_per_mol": 630, "highest_polar_longitudinal_frequency_cm-1": 466, "lines": [{"frequency_cm-1": 51, "symmetry": "B1", "relative_intensity": null, "raman_active": true, "kinetic_energy": "P 75%, Mg 25%"}, {"frequency_cm-1": 51, "symmetry": "A1", "relative_intensity": null, "raman_active": true, "kinetic_energy": "P 80%, Mg 20%"}, {"frequency_cm-1": 55, "symmetry": "B2", "relative_intensity": null, "raman_active": true, "kinetic_energy": "P 73%, Mg 27%"}, {"frequency_cm-1": 57, "symmetry": "A2 (∥ c)", "relative_intensity": 0, "raman_active": false, "kinetic_energy": "P 74%, Mg 26%"}, {"frequency_cm-1": 77, "symmetry": "E (⊥ c)", "relative_intensity": 0, "raman_active": true, "kinetic_energy": "P 83%, Mg 17%"}, {"frequency_cm-1": 108, "symmetry": "A1", "relative_intensity": null, "raman_active": true, "kinetic_energy": "P 78%, Mg 22%"}, {"frequency_cm-1": 110, "symmetry": "E (⊥ c)", "relative_intensity": 0, "raman_active": true, "kinetic_energy": "P 72%, Mg 28%"}, {"frequency_cm-1": 131, "symmetry": "E (⊥ c)", "relative_intensity": 3, "raman_active": true, "kinetic_energy": "P 76%, Mg 24%"}, {"frequency_cm-1": 135, "symmetry": "A1", "relative_intensity": null, "raman_active": true, "kinetic_energy": "Mg 55%, P 45%"}, {"frequency_cm-1": 144, "symmetry": "E (⊥ c)", "relative_intensity": 0, "raman_active": true, "kinetic_energy": "Mg 55%, P 45%"}, {"frequency_cm-1": 147, "symmetry": "B2", "relative_intensity": null, "raman_active": true, "kinetic_energy": "Mg 56%, P 44%"}, {"frequency_cm-1": 149, "symmetry": "B1", "relative_intensity": null, "raman_active": true, "kinetic_energy": "P 79%, Mg 21%"}, {"frequency_cm-1": 155, "symmetry": "B2", "relative_intensity": null, "raman_active": true, "kinetic_energy": "P 64%, Mg 36%"}, {"frequency_cm-1": 155, "symmetry": "E (⊥ c)", "relative_intensity": 0, "raman_active": true, "kinetic_energy": "Mg 51%, P 49%"}, {"frequency_cm-1": 159, "symmetry": "A2 (∥ c)", "relative_intensity": 2, "raman_active": false, "kinetic_energy": "Mg 55%, P 45%"}, {"frequency_cm-1": 162, "symmetry": "B1", "relative_intensity": null, "raman_active": true, "kinetic_energy": "Mg 60%, P 40%"}, {"frequency_cm-1": 171, "symmetry": "E (⊥ c)", "relative_intensity": 0, "raman_active": true, "kinetic_energy": "Mg 59%, P 41%"}, {"frequency_cm-1": 172, "symmetry": "A1", "relative_intensity": null, "raman_active": true, "kinetic_energy": "Mg 59%, P 41%"}, {"frequency_cm-1": 189, "symmetry": "B2", "relative_intensity": null, "raman_active": true, "kinetic_energy": "P 75%, Mg 25%"}, {"frequency_cm-1": 251, "symmetry": "B1", "relative_intensity": null, "raman_active": true, "kinetic_energy": "P 51%, Mg 49%"}, {"frequency_cm-1": 275, "symmetry": "E (⊥ c)", "relative_intensity": 47, "raman_active": true, "kinetic_energy": "Mg 56%, P 44%"}, {"frequency_cm-1": 277, "symmetry": "A2 (∥ c)", "relative_intensity": 8, "raman_active": false, "kinetic_energy": "Mg 66%, P 34%"}, {"frequency_cm-1": 283, "symmetry": "B2", "relative_intensity": null, "raman_active": true, "kinetic_energy": "Mg 72%, P 28%"}, {"frequency_cm-1": 286, "symmetry": "E (⊥ c)", "relative_intensity": 100, "raman_active": true, "kinetic_energy": "P 59%, Mg 41%"}, {"frequency_cm-1": 296, "symmetry": "A2 (∥ c)", "relative_intensity": 0, "raman_active": false, "kinetic_energy": "P 91%"}, {"frequency_cm-1": 299, "symmetry": "B1", "relative_intensity": null, "raman_active": true, "kinetic_energy": "Mg 59%, P 41%"}, {"frequency_cm-1": 305, "symmetry": "A1", "relative_intensity": null, "raman_active": true, "kinetic_energy": "Mg 57%, P 43%"}, {"frequency_cm-1": 306, "symmetry": "A2 (∥ c)", "relative_intensity": 76, "raman_active": false, "kinetic_energy": "Mg 71%, P 29%"}, {"frequency_cm-1": 310, "symmetry": "E (⊥ c)", "relative_intensity": 19, "raman_active": true, "kinetic_energy": "Mg 58%, P 42%"}, {"frequency_cm-1": 311, "symmetry": "E (⊥ c)", "relative_intensity": 21, "raman_active": true, "kinetic_energy": "P 59%, Mg 41%"}, {"frequency_cm-1": 313, "symmetry": "B1", "relative_intensity": null, "raman_active": true, "kinetic_energy": "P 64%, Mg 36%"}, {"frequency_cm-1": 327, "symmetry": "A1", "relative_intensity": null, "raman_active": true, "kinetic_energy": "P 60%, Mg 40%"}, {"frequency_cm-1": 330, "symmetry": "E (⊥ c)", "relative_intensity": 7, "raman_active": true, "kinetic_energy": "P 60%, Mg 40%"}, {"frequency_cm-1": 339, "symmetry": "B1", "relative_intensity": null, "raman_active": true, "kinetic_energy": "P 68%, Mg 32%"}, {"frequency_cm-1": 346, "symmetry": "A2 (∥ c)", "relative_intensity": 65, "raman_active": false, "kinetic_energy": "P 58%, Mg 42%"}, {"frequency_cm-1": 347, "symmetry": "B2", "relative_intensity": null, "raman_active": true, "kinetic_energy": "P 61%, Mg 39%"}, {"frequency_cm-1": 355, "symmetry": "B2", "relative_intensity": null, "raman_active": true, "kinetic_energy": "P 63%, Mg 37%"}, {"frequency_cm-1": 356, "symmetry": "E (⊥ c)", "relative_intensity": 21, "raman_active": true, "kinetic_energy": "P 57%, Mg 43%"}, {"frequency_cm-1": 366, "symmetry": "E (⊥ c)", "relative_intensity": 22, "raman_active": true, "kinetic_energy": "P 62%, Mg 38%"}, {"frequency_cm-1": 372, "symmetry": "A1", "relative_intensity": null, "raman_active": true, "kinetic_energy": "P 59%, Mg 41%"}, {"frequency_cm-1": 415, "symmetry": "A1", "relative_intensity": null, "raman_active": true, "kinetic_energy": "P 94%", "motion": "stretches P–P"}, {"frequency_cm-1": 423, "symmetry": "E (⊥ c)", "relative_intensity": 3, "raman_active": true, "kinetic_energy": "P 86%", "motion": "stretches P–P"}, {"frequency_cm-1": 428, "symmetry": "B1", "relative_intensity": null, "raman_active": true, "kinetic_energy": "P 84%, Mg 16%", "motion": "stretches P–P"}, {"frequency_cm-1": 439, "symmetry": "A2 (∥ c)", "relative_intensity": 4, "raman_active": false, "kinetic_energy": "P 98%", "motion": "stretches P–P"}, {"frequency_cm-1": 443, "symmetry": "E (⊥ c)", "relative_intensity": 4, "raman_active": true, "kinetic_energy": "P 95%", "motion": "stretches P–P"}, {"frequency_cm-1": 445, "symmetry": "B2", "relative_intensity": null, "raman_active": true, "kinetic_energy": "P 94%", "motion": "stretches P–P"}, {"frequency_cm-1": 460, "symmetry": "B2", "relative_intensity": null, "raman_active": true, "kinetic_energy": "P 99%", "motion": "stretches P–P"}, {"frequency_cm-1": 462, "symmetry": "E (⊥ c)", "relative_intensity": 2, "raman_active": true, "kinetic_energy": "P 100%", "motion": "stretches P–P"}, {"frequency_cm-1": 462, "symmetry": "A1", "relative_intensity": null, "raman_active": true, "kinetic_energy": "P 100%", "motion": "stretches P–P"}, {"frequency_cm-1": 464, "symmetry": "B1", "relative_intensity": null, "raman_active": true, "kinetic_energy": "P 97%", "motion": "stretches P–P"}, {"frequency_cm-1": 464, "symmetry": "E (⊥ c)", "relative_intensity": 2, "raman_active": true, "kinetic_energy": "P 97%", "motion": "stretches P–P"}, {"frequency_cm-1": 464, "symmetry": "A2 (∥ c)", "relative_intensity": 6, "raman_active": false, "kinetic_energy": "P 99%", "motion": "stretches P–P"}]}, "structure": {"cell": {"a": 5.31, "c": 19.639}, "sites": [["Mg", "8b", 0.1256, 0.3535, 0.1991], ["P", "8b", 0.0191, 0.0225, 0.6272], ["P", "8b", 0.196, 0.7199, 0.436]], "relaxed_in": "r²SCAN", "starting_structure": "a guess, made by putting other elements into another crystal's structure, and relaxing or resizing it with learned potentials"}, "ground_state": {"method": "r²SCAN", "program": "dft", "energy_above_hull_meV_per_atom": 60, "magnetic_order": "none"}, "notes_on_the_results": {"notes": ["The Born charges, as means over directions and each element's atoms, are 1.85 for Mg and −0.92 for P. A line's dipole needn't follow from the mean Born charges, since their principal values run from 1.45 to 2.27 for Mg and from −1.42 to −0.18 for P."]}, "run_times": {"this_property": ["r²SCAN DFPT Γ-point phonons, permittivity and Born charges with their ground state (24 atoms, 32 k-points, further k-points of its own for the field's response): 2.0 min on 16 vCPUs (AMD EPYC)."]}}